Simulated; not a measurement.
{"title": "N dissolved in Ag, between its sites and at its vacancies", "series": ["Light impurities in Ag, at vacancies", "Light impurities in Ag, between the sites", "N in elemental metals, at vacancies", "N in elemental metals, between the sites"], "method": "Plane-wave PAW DFT in VASP 6.6.1, in a neutral periodic cell of the ideal crystal, of fixed size, with no spin–orbit coupling. The supercells have no spin, though PBEsol tested the guest's main structures for a moment. The learned potentials PET-MAD-S 1.6 and PET-OMat-S 1.0 proposed structures and shaped the optimiser's steps, and give none of the values. r²SCAN relaxed them with quicker settings: a coarse 2×2×2 k-mesh, a smearing of 0.2 eV, a cutoff of 400 eV, and softer PAW datasets, some with fewer semicore shells. Those also gave the guest's force constants, by central differences with the host held still. Its final energies are single points at 500 eV, with the recommended or harder datasets, on a 5×5×5 mesh in the coarse mesh's density (Harris's energy), extrapolated from a smearing of 0.1 eV to none. For those each structure was given any symmetry that it had within 0.1 Å, and stretched to those datasets' lattice, which was relaxed at 800 eV. r²SCAN+rVV10, PBEsol and RPBE gave single points at those structures on the coarse mesh, stretched to each one's own lattice (for r²SCAN+rVV10 only to first order, by the pressure), and take r²SCAN's correction for the mesh and its force constants. Each relaxed its own gases and elements.", "search": "Each potential relaxed the guest from starts all over the crystal and within 2.8 Å of each vacancy, and shook the lowest forms. r²SCAN screened the unlike low ones by single points, and relaxed the likeliest. A lower form can be missed, and the guest meets no other defect or guest. Twenty random cases were searched again, harder and from another seed but with the same potentials. They gave no lower interstitial, and one trap that was 0.04 eV lower. ", "definitions": "A solution energy is that of putting one guest atom in the crystal, in the lowest form found, and is positive where that costs energy. It's static unless it has the zero-point energies, of the guest and the gas alone. At a vacancy the guest may take the empty site or lie beside it, and the removed atom joins the host. A binding energy is that gained when an interstitial guest meets a vacancy that is already there. A solubility is the guests per host atom in equilibrium with 1 bar of each named gas, for an ideal gas and guests that don't meet. Above about −2 it only says how far the guest's activity must fall for the solution to be dilute, and any compound that the guest forms with the host would cap it. Values at a temperature count the guest's own harmonic vibrations and its equivalent places, but not the host's vibrations, expansion, melting or changes of phase, which can be worth a decade or two. A relaxation volume is the defect's swelling of the crystal at a fixed shape: the rise in the cell's pressure times its volume, over the bulk modulus for an even scaling of the perfect crystal. A free crystal's can differ much where the crystal is anisotropic or its atoms shift under pressure, and a small one even in sign. The strain energy is roughly what the even swelling would release, and hasn't been taken off.", "known_errors": "The main method was set against measurements of B, C, N or O in metals, few of which are the metals of chips: 4 heats of solution were off by 35% on average (0.32 eV, at worst 0.76, and 1 too high), and their changes between hosts by 29%, with the right sign in 3 of the 3 large ones; 3 heats of solution under −2 eV were off by 3% on average (0.18 eV, at worst 0.25, and 2 too high), and their changes between hosts by 15%, with the right sign in 2 of the 2 large ones; 3 solubilities were off by 1.6 decades on average (at worst 1.6, and 1 too high). That missed our marks for the heats of solution. Any other quantity here is unchecked. In tests, a still finer mesh moved solution and binding energies by up to 0.07 eV (6%) in eight cases, harder datasets at 600 eV by up to 0.04 eV (1%) in six, and a self-consistent density moved five solution energies by up to 0.03 eV (1%). Seventeen metals' vacancies were within 3% of a second program's. The fine mesh's own correction can be 0.6 eV (20 to 60%), so the other methods, which borrow it, aren't wholly independent. The cell's size wasn't tested. Relaxation volumes come from the coarse mesh, and were up to 12% off for five interstitials, and probably about 20% for copper's vacancy, though one doubtful test gave 50%.", "host": {"name": "Ag", "structure": "face-centred cubic", "space_group": "Fm-3m (225)", "r²SCAN lattice constants, Å": [4.106, 4.106, 4.106], "r²SCAN bulk modulus, under a uniform stretch with no relaxation, GPa": 104, "supercell": "108 sites, about 12 Å or more from their images"}, "forms": {"as an interstitial": {"solution energy, eV": {"from N₂ gas": {"static": {"r²SCAN": 3.18, "r²SCAN+rVV10": 3.06, "PBEsol": 2.93, "RPBE": 3.52}, "with zero-point energies": {"r²SCAN": 3.18, "r²SCAN+rVV10": 3.05, "PBEsol": 2.92, "RPBE": 3.51}}, "from NH₃, leaving H₂": {"static": {"r²SCAN": 4.18, "r²SCAN+rVV10": 4.05, "PBEsol": 4.15, "RPBE": 4.34}, "with zero-point energies": {"r²SCAN": 3.73, "r²SCAN+rVV10": 3.6, "PBEsol": 3.71, "RPBE": 3.9}}}, "agreement": "r²SCAN, r²SCAN+rVV10, PBEsol and RPBE put the static solution energy from N₂ gas from 2.93 to 3.52 eV, a spread of 19% of r²SCAN's value.", "log₁₀ of the solubility in this form": {"under N₂": {"100 °C": {"r²SCAN": -47.0, "r²SCAN+rVV10": -45.2, "PBEsol": -43.5, "RPBE": -51.5}, "400 °C": {"r²SCAN": -27.9, "r²SCAN+rVV10": -26.9, "PBEsol": -25.9, "RPBE": -30.4}, "800 °C": {"r²SCAN": -18.9, "r²SCAN+rVV10": -18.3, "PBEsol": -17.7, "RPBE": -20.5}}, "under NH₃ and H₂": {"100 °C": {"r²SCAN": -50.2, "r²SCAN+rVV10": -48.6, "PBEsol": -50.0, "RPBE": -52.6}, "400 °C": {"r²SCAN": -27.1, "r²SCAN+rVV10": -26.2, "PBEsol": -27.0, "RPBE": -28.4}, "800 °C": {"r²SCAN": -16.2, "r²SCAN+rVV10": -15.6, "PBEsol": -16.1, "RPBE": -17.0}}}, "r²SCAN's lowest form": {"form": "The guest lies 2.05 Å from the nearest site, which is one of Ag.", "guest's nearest atoms' distances, Å": {"Ag": [2.2, 2.2, 2.2, 2.2, 2.2, 2.2]}, "guest's Bader charge, e": -1.0, "guest's Bader volume, Å³": 9.7, "quanta of the guest's vibrations, meV": [46, 46, 46], "relaxation volume, Å³": 8.1, "strain energy of the fixed cell, eV": 0.01, "atoms around the guest (x y z from it, Å)": "Ag 0.00 0.00 -2.20; Ag 0.00 0.00 2.20; Ag -2.20 0.00 0.00; Ag 2.20 0.00 0.00; Ag 0.00 -2.20 0.00; Ag 0.00 2.20 0.00; Ag -2.07 -2.07 -2.07; Ag -2.07 2.07 -2.07"}}, "at a vacancy": {"lone vacancy's formation energy, eV": {"r²SCAN": 0.8, "r²SCAN+rVV10": 0.94, "PBEsol": 0.94, "RPBE": 0.59}, "solution energy, with the making of the vacancy, eV": {"from N₂ gas": {"static": {"r²SCAN": 3.89, "r²SCAN+rVV10": 3.89, "PBEsol": 3.73, "RPBE": 4.03}, "with zero-point energies": {"r²SCAN": 3.88, "r²SCAN+rVV10": 3.87, "PBEsol": 3.71, "RPBE": 4.02}}, "from NH₃, leaving H₂": {"static": {"r²SCAN": 4.89, "r²SCAN+rVV10": 4.89, "PBEsol": 4.96, "RPBE": 4.85}, "with zero-point energies": {"r²SCAN": 4.43, "r²SCAN+rVV10": 4.43, "PBEsol": 4.51, "RPBE": 4.41}}}, "binding energy, eV": {"static": {"r²SCAN": 0.09, "r²SCAN+rVV10": 0.11, "PBEsol": 0.14, "RPBE": 0.08}, "with zero-point energies": {"r²SCAN": 0.1, "r²SCAN+rVV10": 0.12, "PBEsol": 0.15, "RPBE": 0.08}}, "agreement": "r²SCAN, r²SCAN+rVV10, PBEsol and RPBE put the static binding energy from 0.08 to 0.14 eV, a spread of 67% of r²SCAN's value.", "note": "The guest is hardly bound, or repelled, at the places tried near that vacancy, and one further off may bind it more.", "log₁₀ of the vacancies per host atom that would trap half of the guests": {"100 °C": {"r²SCAN": -2.2, "r²SCAN+rVV10": -2.4, "PBEsol": -2.9, "RPBE": -2.0}, "400 °C": {"r²SCAN": -1.6, "r²SCAN+rVV10": -1.8, "PBEsol": -2.0, "RPBE": -1.6}, "800 °C": {"r²SCAN": -1.4, "r²SCAN+rVV10": -1.5, "PBEsol": -1.6, "RPBE": -1.3}}, "log₁₀ of the solubility in this form, with vacancies in equilibrium": {"under N₂": {"100 °C": {"r²SCAN": -55.6, "r²SCAN+rVV10": -55.5, "PBEsol": -53.3, "RPBE": -57.4}, "400 °C": {"r²SCAN": -32.2, "r²SCAN+rVV10": -32.2, "PBEsol": -31.0, "RPBE": -33.2}, "800 °C": {"r²SCAN": -21.3, "r²SCAN+rVV10": -21.3, "PBEsol": -20.5, "RPBE": -21.9}}, "under NH₃ and H₂": {"100 °C": {"r²SCAN": -58.8, "r²SCAN+rVV10": -58.8, "PBEsol": -59.9, "RPBE": -58.5}, "400 °C": {"r²SCAN": -31.4, "r²SCAN+rVV10": -31.4, "PBEsol": -32.0, "RPBE": -31.3}, "800 °C": {"r²SCAN": -18.5, "r²SCAN+rVV10": -18.5, "PBEsol": -18.9, "RPBE": -18.4}}}, "in r²SCAN": {"form": "The guest lies 1.9 Å from the nearest site, which is one of Ag. Site with no atom of its own within 0.7 Å: Ag (1.9 Å from the guest).", "guest's nearest atoms' distances, Å": {"Ag": [2.17, 2.17, 2.17, 2.17, 2.26]}, "guest's Bader charge, e": -0.94, "guest's Bader volume, Å³": 12.2, "quanta of the guest's vibrations, meV": [25, 50, 50], "relaxation volume, Å³": 0.1, "strain energy of the fixed cell, eV": 0.0, "atoms around the guest (x y z from it, Å)": "Ag -2.17 0.11 0.00; Ag 2.17 0.11 0.00; Ag 0.00 0.11 -2.17; Ag 0.00 0.11 2.17; Ag 0.00 2.26 0.00; Ag -2.05 -1.92 -2.05; Ag 2.05 -1.92 -2.05; Ag -2.05 -1.92 2.05; Ag 2.05 -1.92 2.05"}}}, "run_times": ["a perfect crystal, relaxed in r²SCAN in VASP, 3 runs (1 atoms): 24 to 101 s each on 32 vCPUs (AMD EPYC).", "a perfect crystal, relaxed in PBEsol in VASP, 2 runs (1 atoms): 40 to 52 s each on 32 vCPUs (AMD EPYC).", "a perfect crystal, relaxed in RPBE in VASP, 2 runs (1 atoms): 54 s each on 32 vCPUs (AMD EPYC).", "a perfect crystal, relaxed in r²SCAN+rVV10 in VASP, 2 runs (1 atoms): 99 to 155 s each on 32 vCPUs (AMD EPYC, Intel Xeon).", "a reference gas, relaxed in r²SCAN in VASP, with its vibrations, 3 runs (2 to 4 atoms): 197 to 542 s each on 16 vCPUs (AMD EPYC).", "a reference gas, relaxed in PBEsol in VASP, with its vibrations, 3 runs (2 to 4 atoms): 131 to 211 s each on 16 vCPUs (AMD EPYC).", "a reference gas, relaxed in RPBE in VASP, with its vibrations, 3 runs (2 to 4 atoms): 90 to 210 s each on 16 vCPUs (AMD EPYC).", "a reference gas, relaxed in r²SCAN+rVV10 in VASP, with its vibrations, 3 runs (2 to 4 atoms): 550 to 1,448 s each on 16 vCPUs (AMD EPYC).", "single points in r²SCAN and r²SCAN+rVV10 in VASP, with Bader charges by critic2, and r²SCAN's levels on the fine mesh, 5 runs (107 to 109 atoms): 1,618 to 2,872 s each on 32 vCPUs (AMD EPYC, Intel Xeon).", "a PBEsol single point in VASP, on the coarse mesh, 5 runs (107 to 109 atoms): 560 to 1,118 s each on 16 vCPUs (AMD EPYC, Intel Xeon).", "a RPBE single point in VASP, on the coarse mesh, 5 runs (107 to 109 atoms): 820 to 1,468 s each on 16 vCPUs (AMD EPYC, Intel Xeon).", "a search for forms and paths with the learned potential PET-MAD-S 1.6, which only proposes structures (109 atoms): 621 s on 8 vCPUs (AMD EPYC).", "a search for forms and paths with the learned potential PET-OMat-S 1.0, which only proposes structures (109 atoms): 446 s on 8 vCPUs (AMD EPYC).", "the choice of the next runs, with any further paths from the learned potential PET-MAD-S 1.6, 3 runs: 2 to 3 s each on 4 vCPUs (AMD EPYC).", "a r²SCAN single point in VASP, to screen a proposed structure, 10 runs (108 to 109 atoms): 480 to 1,443 s each on 16 vCPUs (AMD EPYC, Intel Xeon).", "a r²SCAN relaxation in VASP, with the guest's force constants, 4 runs (108 to 109 atoms): 1,517 to 3,020 s each on 32 vCPUs (AMD EPYC).", "a r²SCAN search for a saddle in VASP, with the guest's force constants and a descent to its ends (109 atoms): 4,766 s on 32 vCPUs (AMD EPYC).", "PBEsol single points in VASP, with and without spin, 3 runs (108 to 109 atoms): 1,702 to 2,414 s each on 16 vCPUs (AMD EPYC, Intel Xeon).", "a search for single sites' forms with the learned potential PET-MAD-S 1.6, which only proposes structures (107 atoms): 158 s on 4 vCPUs (AMD EPYC).", "a search for single sites' forms with the learned potential PET-OMat-S 1.0, which only proposes structures (107 atoms): 83 s on 4 vCPUs (AMD EPYC).", "a r²SCAN relaxation in VASP (107 atoms): 1,580 s on 32 vCPUs (Intel Xeon).", "a search for the guest's forms at a vacancy with the learned potential PET-MAD-S 1.6, which only proposes structures (108 atoms): 224 s on 8 vCPUs (Intel Xeon).", "a search for the guest's forms at a vacancy with the learned potential PET-OMat-S 1.0, which only proposes structures (108 atoms): 102 s on 8 vCPUs (Intel Xeon)."]}